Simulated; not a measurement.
{"film": "amorphous InGaZnO₄", "defect": "an oxygen vacancy", "series": "Oxygen vacancies in amorphous InGaZnO₄, from site to site", "method": "Plane-wave PAW DFT in our DFT code, at the one k-point (¼, ¼, ¼) and at the film's own fixed lattice. r²SCAN found the structures, with the middle of a smooth cutoff at 330 eV in the searches and then at 540 eV. HSE06, DD-PBE0 and HISS are single points at those structures, at 510 eV. DD-PBE0 has 1/ε∞ = 0.276 of exact exchange, by the film's calculated ε∞, and HISS is a double range-separated hybrid. An even number of electrons was relaxed without spin, and then tested for a lower magnetic state in r²SCAN, but in the hybrids only at saddles with a narrow gap. \"HSE06, relaxed\" is no single point, but has each structure converged again in HSE06. At each charge DFT relaxed starting structures about the site, and for a full shell that stayed there a learned potential proposed more. The lowest form at the site was taken, which needn't be the lowest in the cell. Where hops were searched, it then settled, step by step, into any lower minimum that it reaches with its electrons kept, either over less than 0.2 eV or, if that minimum is no hop away, by a way no higher than its lowest hop. Values are for the settled form unless they say otherwise. A vacancy lies at that O site of the perfect film which is left over when all O are matched to those by the least movement, so it can move while trapped electrons stay on some of the same metals. An ionised one often settles at another site, and its main level then includes that move. Annealing, which wasn't done, would let an ionised one find lower sites and the glass close up further about it, and so raise its levels. A hop moves an O or H by over 1.5 Å to another site, or changes what an H is bonded to. It keeps any trapped electrons at every minimum and saddle on its way, and in r²SCAN has a barrier back of at least 0.15 eV. Its barrier is r²SCAN's highest saddle over the start, with no zero-point energy or correction for images. Where it has several, those within 0.1 eV of that one were tested too, and some lower ones, as where its prefactor is large. Its rate adds the waiting time over any of them that lengthens the wait by a quarter or more in some method. An untested one may still be the slowest. A rate is along that one way, and counts no time in any minimum but the start. A hop's end may fall further. A single hop may be undone, so these aren't the activation energies of diffusion. Climbing-image nudged elastic bands (NEBs) ran towards the likeliest neighbouring minima. A saddle was sought at each hump, and any that converged was relaxed down both sides, until saddles, or NEBs with no hump, joined the two ends, or a few rounds had run. The lowest hops found are given, with each sort of end in turn. Rates are from harmonic transition-state theory with quantum modes and no thermal expansion, times Skodje and Truhlar's tunnelling factor for a parabolic barrier. A prefactor is one saddle's rate divided by exp(−barrier/kT), so it includes the zero-point energy, which the barrier leaves out. Every method's rate has r²SCAN's prefactor, in which any other mode within 15 cm⁻¹ of zero counts as 15. The modes are the whole cell's, at the lower cutoff. Structures and charges are r²SCAN's. In, Ga and Zn count as bonded to O within 2.65, 2.35 and 2.5 Å, and to H within 2.45, 2.2 and 2.25. A bond to O is broken or made if it passes that by 0.15 Å on both sides. Coordinates are in Å from the O, the vacant site, the H or the middle of two H.", "film's_making": "The film is modelled by 8 cubic, periodic and stoichiometric cells of 168 atoms, with no surface and no hydrogen of their own. A learned potential cooled each from a melt, at 10 K/ps from 1,900 to 700 K, at no pressure. r²SCAN relaxed the cells to zero pressure, though a cube keeps a shear stress of about 1 GPa, and aged them: it put a vacancy (neutral, and +2) or a proton at each O, or a hydride beside each metal atom, relaxed, undid that and relaxed again, and kept any form that was over 0.04 eV lower with no O–O or metal–metal bond. A wider search can still find lower ones. A sputtered or ALD film isn't made so, and its structure may differ.", "known_errors": "At 34 sites r²SCAN's search was repeated with twice the effort and another seed. Of their 50 lowest barriers, 37 stayed within 0.05 eV. The rest moved by a median of 24%, and three several-fold, mostly as the defect began in another form. At the full cutoff and with opposite finite differences, 12 hops' r²SCAN prefactors moved by 0.08 of a decade (root mean square; 20%), but the harmonic approximation itself wasn't tested. Converged again in cells eight times as large, in r²SCAN at the lower cutoff, 61 barriers moved by 0.10 eV (root mean square; 12% of their mean), and most where the defect rearranges the film widely. Nine more had saddles whose filled level lay over r²SCAN's conduction edge or within 0.3 eV of it, and at least four of those ionised. Even with their electrons kept at the defect, the nine fell by 25% on average (17% in HSE06 at those structures), and two by over 75%. At the same structures, 31 r²SCAN barriers differed in VASP by 0.05 eV (root mean square; 6%). Against the RPA at the same structures, 36 barriers of defects with H were on average 12% lower in r²SCAN, and 7 to 8% in HSE06 and DD-PBE0, while HISS's scattered by 12%. For 24 of bare vacancies, the root mean square difference was 5% in HSE06 and DD-PBE0, 10% in r²SCAN and 14% in HISS. ", "lab_check": "We found no measured barrier or rate that is known to be this defect's, so these values are unchecked. Models of films' anneals and transistors' drift that were built on like calculations have missed their tests against measurements.", "cell": {"atoms": "In24 Ga24 Zn24 O96", "side_Å": 12.92, "film's_density_g/cm³": 5.84}, "site": "cell 3, site 113 (InGa2), an O that was chosen at random, apart from its cell's others", "charges": [{"charge": "+2", "start": {"vacant_O_site_in_the_perfect_film,_which_isn't_the_chosen_one": {"its_metals_(and_how_many_O_each_has)": "Ga at 1.83 Å (4 O), Ga at 1.88 Å (4 O), In at 2.20 Å (5 O)", "Bader_charge_e": -1.33, "electron's_potential_energy_over_the_mean_at_O_eV": -0.4}}, "search": "16 relaxations at neighbouring places, 66 NEBs and 72 saddles", "hops": [{"hop": "the vacancy moves", "saddles_on_the_way": 1, "film's_change": {"furthest_move": "O by 1.90 Å", "move_over_0.5_Å": "3 O and 1 Ga", "bonds_broken": "2 Ga–O", "bonds_made": "2 In–O and 1 Ga–O"}, "saddle": {"its_unstable_mode_moves_most": "Ga", "moving_O's_metals": "Ga at 1.78 Å (3 O), Ga at 1.81 Å (4 O)", "atoms_within_3.5_Å_of_the_moving_O_xyz": "O 0.00 0.00 0.00; Ga -0.95 -0.75 1.30; Ga 1.16 -0.65 -1.24; Ga -1.98 1.41 -1.07; O -1.79 -0.14 -2.11; O 2.80 -0.26 -0.37; O -2.21 -1.90 0.75; O 1.18 0.33 -2.76; O -0.40 -0.43 2.97; O -2.66 1.31 0.70; Zn -2.34 -1.76 -1.16; O 1.15 -2.43 -1.66; O -0.91 2.81 -1.52; O -0.41 2.97 1.44; Ga 0.29 3.39 -0.24; O 2.18 0.78 2.56", "imaginary_wavenumber_cm⁻¹": 70}, "end": {"metals_about_the_emptied_site": "Ga3"}, "end_over_the_start_eV": {"r²SCAN": -1.04, "HSE06": -1.06, "DD-PBE0": -1.07, "HISS": -1.14, "HSE06, relaxed": -1.06}, "barrier_eV": {"r²SCAN": 0.22, "HSE06": 0.2, "DD-PBE0": 0.2, "HISS": 0.19, "HSE06, relaxed": 0.2}, "barrier's_range_across_methods": {"eV": 0.03, "percent_of_their_mean": 15}, "zero-point_change_eV": -0.01, "rates": {"100 °C": {"prefactor_THz": 6.2, "log10_of_the_rate_per_second": {"r²SCAN": 9.8, "HSE06": 10.1, "DD-PBE0": 10.0, "HISS": 10.2, "HSE06, relaxed": 10.0}, "range_in_decades": 0.4}, "250 °C": {"prefactor_THz": 6.4, "log10_of_the_rate_per_second": {"r²SCAN": 10.7, "HSE06": 10.9, "DD-PBE0": 10.8, "HISS": 10.9, "HSE06, relaxed": 10.8}, "range_in_decades": 0.3}, "400 °C": {"prefactor_THz": 6.6, "log10_of_the_rate_per_second": {"r²SCAN": 11.1, "HSE06": 11.3, "DD-PBE0": 11.3, "HISS": 11.4, "HSE06, relaxed": 11.3}, "range_in_decades": 0.2}}}, {"hop": "the vacancy moves", "saddles_on_the_way": 2, "at_the_highest": "a rearrangement on the way", "film's_change": {"furthest_move": "Ga by 2.22 Å", "move_over_0.5_Å": "2 Ga, 2 O, 2 Zn and 1 In", "bonds_broken": "1 In–O, 3 Ga–O and 2 Zn–O", "bonds_made": "2 In–O, 2 Ga–O and 2 Zn–O"}, "saddle": {"its_unstable_mode_moves_most": "Ga", "moving_O's_metals": "Ga at 1.86 Å (4 O), In at 2.23 Å (5 O), Ga at 2.29 Å (4 O)", "atoms_within_3.5_Å_of_the_moving_O_xyz": "O 0.00 0.00 0.00; Ga -1.14 -0.18 1.46; In 2.19 -0.17 0.35; Ga 0.45 -0.01 -2.24; O 2.03 0.58 -1.71; Zn 0.82 2.89 0.87; O -0.27 0.04 3.14; O -1.26 -2.01 2.10; O -0.93 3.06 -0.19; O -0.27 -3.17 -0.45; O 2.60 1.88 0.66; O 2.26 -0.68 2.34; O -0.18 -1.51 -2.96; O -2.88 0.17 1.96", "imaginary_wavenumber_cm⁻¹": 117}, "end": {"metals_about_the_emptied_site": "InGa2"}, "end_over_the_start_eV": {"r²SCAN": 1.05, "HSE06": 1.16, "DD-PBE0": 1.17, "HISS": 1.23, "HSE06, relaxed": 1.16}, "barrier_eV": {"r²SCAN": 1.46, "HSE06": 1.63, "DD-PBE0": 1.68, "HISS": 1.9, "HSE06, relaxed": 1.63}, "barrier's_range_across_methods": {"eV": 0.44, "percent_of_their_mean": 27}, "zero-point_change_eV": -0.05, "other_saddles_that_slow_it": [{"over_r²SCAN's_highest_eV": {"r²SCAN": -0.05, "HSE06": -0.15, "DD-PBE0": -0.2, "HISS": -0.39}, "imaginary_wavenumber_cm⁻¹": 142, "zero-point_change_eV": 0.03, "prefactor_THz": {"100 °C": 0.64, "250 °C": 0.76, "400 °C": 0.82}}], "rates": {"100 °C": {"prefactor_THz": 1.2, "log10_of_the_rate_per_second": {"r²SCAN": -7.8, "HSE06": -9.9, "DD-PBE0": -10.6, "HISS": -13.6, "HSE06, relaxed": -10.0}, "range_in_decades": 5.9}, "250 °C": {"prefactor_THz": 0.91, "log10_of_the_rate_per_second": {"r²SCAN": -2.2, "HSE06": -3.7, "DD-PBE0": -4.2, "HISS": -6.4, "HSE06, relaxed": -3.8}, "range_in_decades": 4.1}, "400 °C": {"prefactor_THz": 0.81, "log10_of_the_rate_per_second": {"r²SCAN": 0.8, "HSE06": -0.3, "DD-PBE0": -0.7, "HISS": -2.4, "HSE06, relaxed": -0.4}, "range_in_decades": 3.2}}, "notes": ["Its rates count the other saddle given too, while the barrier and the prefactor beside them are those of r²SCAN's highest alone. A height over it is from single points at both saddles, as the search left them, with spin tested only at a narrow gap. Relaxed HSE06 takes HSE06's."]}, {"hop": "the vacancy moves", "saddles_on_the_way": 3, "at_the_highest": "a rearrangement on the way", "film's_change": {"furthest_move": "Ga by 2.52 Å", "move_over_0.5_Å": "3 Ga, 7 O, 2 Zn and 2 In", "bonds_broken": "4 In–O, 4 Ga–O and 4 Zn–O", "bonds_made": "5 In–O, 3 Ga–O and 3 Zn–O"}, "saddle": {"its_unstable_mode_moves_most": "O", "moving_O's_metals": "Ga at 1.82 Å (4 O), Zn at 1.93 Å (5 O), In at 2.46 Å (6 O)", "atoms_within_3.5_Å_of_the_moving_O_xyz": "O 0.00 0.00 0.00; Ga 0.24 -0.89 -1.57; Zn -0.22 1.91 -0.10; In 2.37 0.62 -0.03; Ga -2.52 -0.62 0.71; O 1.88 -0.17 -2.02; O 0.30 2.13 1.91; O 0.98 -2.45 1.31; O -1.34 -1.21 -2.46; O -2.14 -0.04 2.32; O -0.49 2.39 -2.05; O 0.60 -2.71 -1.58; O -3.23 0.42 -0.65; O -1.98 2.63 0.63; O 1.88 2.80 -0.31", "imaginary_wavenumber_cm⁻¹": 165}, "end": {"metals_about_the_emptied_site": "InGaZn"}, "end_over_the_start_eV": {"r²SCAN": 0.41, "HSE06": 0.53, "DD-PBE0": 0.55, "HISS": 0.62, "HSE06, relaxed": 0.53}, "barrier_eV": {"r²SCAN": 1.72, "HSE06": 1.9, "DD-PBE0": 1.91, "HISS": 2.03, "HSE06, relaxed": 1.9}, "barrier's_range_across_methods": {"eV": 0.31, "percent_of_their_mean": 16}, "zero-point_change_eV": 0.03, "rates": {"100 °C": {"prefactor_THz": 0.052, "log10_of_the_rate_per_second": {"r²SCAN": -12.5, "HSE06": -14.9, "DD-PBE0": -15.1, "HISS": -16.6, "HSE06, relaxed": -15.0}, "range_in_decades": 4.2}, "250 °C": {"prefactor_THz": 0.058, "log10_of_the_rate_per_second": {"r²SCAN": -5.8, "HSE06": -7.5, "DD-PBE0": -7.7, "HISS": -8.8, "HSE06, relaxed": -7.6}, "range_in_decades": 3.0}, "400 °C": {"prefactor_THz": 0.061, "log10_of_the_rate_per_second": {"r²SCAN": -2.1, "HSE06": -3.4, "DD-PBE0": -3.5, "HISS": -4.4, "HSE06, relaxed": -3.5}, "range_in_decades": 2.3}}}]}, {"charge": "0", "start": {"vacant_O_site_in_the_perfect_film": {"its_metals_(and_how_many_O_each_has)": "Ga at 1.84 Å (4 O), Ga at 1.87 Å (4 O), In at 2.24 Å (5 O)", "Bader_charge_e": -1.31, "electron's_potential_energy_over_the_mean_at_O_eV": -0.43}, "trapped_electrons": {"of_the_highest_filled_level": "Ga with 3 O has 23% (and gains 0.66 e), In with 4 O has 17% (and gains 0.51 e)", "closest_of_those_metals": "Ga–In at 2.63 Å, against 3.51 in the perfect film"}}, "search": "11 relaxations at neighbouring places, 19 NEBs and 23 saddles", "ionising": "It can give electrons to the conduction band. In r²SCAN the lowest such way found has its top 1.40 eV over the start. That is only an upper bound, and has no rate, since the band lies well over its true edge at this k-point. That way is lower than any hop that was found at this charge, so in r²SCAN it would probably ionise first.", "hops": [{"hop": "the vacancy moves", "saddles_on_the_way": 1, "film's_change": {"furthest_move": "O by 3.72 Å", "move_over_0.5_Å": "1 O, 2 Ga and 1 Zn", "bonds_broken": "2 Ga–O and 2 Zn–O", "bonds_made": "1 In–O, 2 Ga–O and 1 Zn–O"}, "saddle": {"its_unstable_mode_moves_most": "O", "moving_O's_metals": "Ga at 1.81 Å (3 O), Zn at 2.20 Å (4 O), In at 2.20 Å (5 O)", "atoms_within_3.5_Å_of_the_moving_O_xyz": "O 0.00 0.00 0.00; Ga -0.21 -0.15 -1.79; Zn -0.12 2.08 0.70; In 2.16 -0.02 0.41; Ga -2.02 0.19 1.45; O -0.03 1.65 -2.21; O 1.54 -0.18 2.38; O 1.93 2.08 0.28; O -0.97 -2.77 -0.77; In 0.01 -1.51 2.73; O -1.99 -1.70 1.87; O -1.17 0.25 3.19; O -1.49 3.08 -0.35; O -0.70 -1.23 -3.14; O 3.04 -1.62 -0.48", "imaginary_wavenumber_cm⁻¹": 134}, "end": {"trapped_electrons": {"of_the_highest_filled_level": "Ga with 3 O has 29% (and gains 0.85 e), Zn with 3 O has 17% (and gains 0.30 e)", "closest_of_those_metals": "Ga–Zn at 2.48 Å, against 3.04 in the perfect film"}, "metals_about_the_emptied_site": "InGaZn"}, "end_over_the_start_eV": {"r²SCAN": -0.63, "HSE06": -0.59, "DD-PBE0": -0.59, "HISS": -0.68, "HSE06, relaxed": -0.58}, "barrier_eV": {"r²SCAN": 1.66, "HSE06": 1.93, "DD-PBE0": 2.04, "HISS": 2.31, "HSE06, relaxed": 1.94}, "barrier's_range_across_methods": {"eV": 0.65, "percent_of_their_mean": 33}, "zero-point_change_eV": -0.04, "rates": {"100 °C": {"prefactor_THz": 32.0, "log10_of_the_rate_per_second": {"DD-PBE0": -14.0, "HISS": -17.7}, "range_in_decades": 3.7}, "250 °C": {"prefactor_THz": 28.0, "log10_of_the_rate_per_second": {"DD-PBE0": -6.2, "HISS": -8.8}, "range_in_decades": 2.6}, "400 °C": {"prefactor_THz": 26.0, "log10_of_the_rate_per_second": {"DD-PBE0": -1.8, "HISS": -3.9}, "range_in_decades": 2.0}}, "notes": ["At the saddle, in r²SCAN, HSE06 and relaxed HSE06, the highest filled level lies over the conduction edge or within 0.3 eV of it, so in a larger cell the band may take its electrons."]}]}], "note_on_the_runs": "A run of rough relaxations has up to four, with the time of all and the steps of the longest.", "run_times": ["rough r²SCAN relaxations of a search, in our DFT code, 9 runs (167 atoms): 163 to 442 s each on 8 vCPUs (AMD EPYC).", "rough r²SCAN bands, with their saddles and descents, in our DFT code, 85 runs (167 atoms): 68 to 1,803 s each on 8 vCPUs (AMD EPYC, Intel Xeon).", "r²SCAN saddle search and single point, in our DFT code, 5 runs (167 atoms): 218 to 421 s each on 8 vCPUs (AMD EPYC).", "single points in HSE06, DD-PBE0, HISS, with the search for lower states, in our DFT code, 8 runs (167 atoms): 37 to 121 s each on one H200.", "HSE06 saddle search and single point, in our DFT code, 4 runs (167 atoms): 28 to 30 s each on one H200.", "r²SCAN relaxation and single point, in our DFT code, 4 runs (167 atoms): 187 to 226 s each on 8 vCPUs (AMD EPYC).", "HSE06 relaxation and single point, in our DFT code, 4 runs (167 atoms): 20 to 42 s each on one H200.", "the whole cell's rough r²SCAN force constants, by finite differences, in our DFT code, 6 runs (167 atoms): 155 to 186 s each on one H200.", "the whole cell's rough r²SCAN force constants, by finite differences, in our DFT code (167 atoms): 183 s on one H100.", "single points in r²SCAN, HSE06, DD-PBE0, HISS, with the search for lower states, in our DFT code, 2 runs (167 atoms): 40 to 41 s each on one H100."]}